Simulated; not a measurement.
{"property": "nucleation of a metal on a surface: a small cluster, flat against heaped", "metal": "Zn", "atoms": 4, "substrate": "bare rutile TiO₂(110)", "series": ["Zn clusters on bare rutile TiO₂(110), by the number of atoms", "Clusters of 4 atoms on bare rutile TiO₂(110), by the metal", "Clusters of 4 Zn atoms, by the substrate"], "slab": "The slab was cut from the bulk crystal, with 3 trilayers, of which the lowest is held. Its back has split water, which stands in for the crystal below. Its cell has 126 atoms. Binding on this face swings with the number of layers. The slab's highest filled level lies in its lower half, about 0.3 eV inside the upper half's gap.", "method": "Plane-wave PAW DFT, with a dipole correction, a 2×2 k-mesh and 0.03 eV of Gaussian smearing, from which the energies are extrapolated to none. r²SCAN+rVV10 (cutoff 570 eV) chose the structures. PBEsol (510 eV) and rev-vdW-DF2 (510 eV) relaxed those again wherever they give a value, with no wider search. All are on r²SCAN+rVV10's lattice. HSE06+D3(BJ) (510 eV) gives single points on r²SCAN+rVV10's structures. In the DFT code each final energy had a search for lower electronic states with collinear spins, which doesn't try every magnetic order. There is no spin–orbit, zero-point or thermal term, and no vibrations were calculated. The free atom is in each method's lowest state, which needn't be the real atom's.", "search": "The learned potentials PET-MAD-S v1.6.0 and PET-OMat-S v1.0.0 (with D3) and a third one relaxed 490 random, grown and altered starts, and any that split or came within 4.3 Å of its periodic image was dropped. r²SCAN+rVV10 at 450 eV on a 1×1 k-mesh shifted off Γ began to relax 21 of their low structures, and went on with 6, of which 2 had the full settings. A potential also chose some of the relaxations' steps, but every structure here ends on DFT's own forces (at most 0.06 eV/Å, or 0.08 in the other relaxed methods).", "definitions": "A cluster is heaped if an atom sits on top of others, or stands over 1.2 Å above one and clearly further from the slab, so an upright one counts. Any other is called flat, and can be tilted, puckered or even three-dimensional. Either may be a saddle. One under which a bond of the slab has parted counts apart, as reacted. Reactions, alloying and defects weren't searched for. But for their difference, the energies are of the lower of flat and heaped, and a positive binding is a gain.", "known_errors": "This method missed our own marks against measurements. In r²SCAN+rVV10, dimers' binding on metals had a median error of 47% (0.09 eV; always guessing the measured median gives 34%), too strong in 6 of 14, with the right sign in 10 of 11 changes over 0.1 eV. Lone atoms' binding, nearly all on metals, had a median error of 26% (0.53 eV; always guessing the measured median gives 15%), too strong in 21 of 26, with the right sign in 48 of 62 changes over 0.1 eV. Whether the flat cluster of six is the lower gave the observed wetting in 50 of 59 pairs, and wrongly said 'wets' in 9 and 'does not wet' in 0, while guessing that metals alone are wetted gets 50. No nitride, silica or passivated face was among these. A search of twice the effort from another seed, on 25 random pairs of this sort, ended over 0.1 eV lower for 8 of 129 structures and as much higher for 1 (by at most 1.2 eV, or 11% of that one's binding against free atoms). It found 6 forms that the first hadn't, and missed 3. With a denser mesh (and a metal one layer thicker) or a wider sheet, the binding per atom of 12 clusters of four against free atoms moved by at most 0.09 eV (2%). Heaped less flat moved by at most 0.11 eV (10% of its mean size), but for one case whose new search missed the lowest heap, by 2.0 eV.", "doubts": ["Some of these results are doubtful; see the notes after them."], "note": "Its flat form's atoms differ in height by 0.8 Å, so that form isn't a level layer.", "energies_eV": {"heaped less flat, for the whole cluster (positive if flat is lower)": {"r²SCAN+rVV10": 0.63, "PBEsol": 0.47, "rev-vdW-DF2": 0.33, "HSE06+D3(BJ)": 0.51}, "binding per atom, against lone adatoms": {"r²SCAN+rVV10": 0.72, "PBEsol": 0.71, "rev-vdW-DF2": 0.39, "HSE06+D3(BJ)": 0.5}, "binding of the last atom, against a lone adatom": {"r²SCAN+rVV10": 0.71, "PBEsol": 0.69, "rev-vdW-DF2": 0.33}, "energy per atom over the bulk metal": {"r²SCAN+rVV10": 0.58, "PBEsol": 0.62, "rev-vdW-DF2": 0.42}, "binding per atom, against free atoms": {"r²SCAN+rVV10": 1.11, "PBEsol": 0.96, "rev-vdW-DF2": 0.68, "HSE06+D3(BJ)": 0.82}, "binding against two clusters, of 2 and 2 atoms": {"r²SCAN+rVV10": 0.82, "PBEsol": 0.71, "rev-vdW-DF2": 0.82, "HSE06+D3(BJ)": 1.13}}, "agreement_on_the_sign": {"heaped less flat, for the whole cluster (positive if flat is lower)": "all 4 methods agree", "binding per atom, against lone adatoms": "all 4 methods agree"}, "structures_in_r²SCAN+rVV10": {"surface_cell_ang": [[10.97, 0.0], [3.31, 10.46]], "flat": {"shape": "three-dimensional", "raised_atoms": 0, "distances_between_neighbours_ang": [2.32, 2.39, 2.39, 2.92], "each_atom's_nearest_in_the_slab_ang": ["O 3.25", "O 1.94", "O 1.94", "O 2.04, O 2.05"], "heights_over_the_clean_slab's_highest_atom_but_H_ang": [1.95, 1.34, 1.34, 1.11], "largest_move_of_a_slab_atom_but_H_ang": 0.36, "bader_charge_e": 1.56, "atoms'_Hirshfeld_moments_muB": [0.0, 0.0, 0.0, 0.0], "moment_of_the_cell_muB": 0.5, "work_function_eV": 4.19, "binding_within_the_cluster_lifted_off_and_frozen_eV": 0.32, "binding_of_that_frozen_cluster_to_the_slab_eV": 4.11, "distance_to_its_periodic_image_ang": 7.8, "atoms_from_its_middle_ang": ["Zn 0.21 -0.29 0.51", "Zn -2.03 0.29 -0.10", "Zn 0.32 2.03 -0.09", "Zn 1.49 -2.03 -0.32"], "nearest_slab_atoms_ang": ["O -0.50 3.19 -1.40", "O -2.88 1.44 -1.41", "O 3.22 -2.05 -1.42", "O 0.99 -3.68 -1.42", "O 0.95 -1.29 -2.59", "Ti 2.19 -2.99 -2.84", "O -0.51 0.70 -2.50", "O -2.89 -1.03 -2.52", "O 1.86 2.45 -2.52", "Ti -4.15 0.57 -2.55", "Ti 0.72 4.13 -2.55", "Ti -1.71 2.35 -2.66", "Ti -0.97 -1.18 -2.86", "Ti 1.43 0.58 -2.86"]}, "heaped": {"shape": "planar", "raised_atoms": 1, "distances_between_neighbours_ang": [2.37, 2.37, 2.51], "each_atom's_nearest_in_the_slab_ang": ["O 2.04, O 2.05", "O 3.46", "O 2.04, O 2.05", "O 5.49"], "heights_over_the_clean_slab's_highest_atom_but_H_ang": [1.13, 2.1, 1.13, 4.48], "largest_move_of_a_slab_atom_but_H_ang": 0.35, "bader_charge_e": 1.48, "atoms'_Hirshfeld_moments_muB": [0.0, 0.0, 0.0, 0.0], "moment_of_the_cell_muB": 0.5, "work_function_eV": 3.69, "binding_within_the_cluster_lifted_off_and_frozen_eV": 0.17, "binding_of_that_frozen_cluster_to_the_slab_eV": 3.63, "distance_to_its_periodic_image_ang": 8.6, "atoms_from_its_middle_ang": ["Zn 1.45 -1.61 -1.08", "Zn 0.14 0.10 -0.11", "Zn -1.10 1.87 -1.08", "Zn -0.49 -0.37 2.27"], "nearest_slab_atoms_ang": ["O 3.17 -1.62 -2.17", "O -0.59 3.51 -2.17", "O -2.83 1.87 -2.17", "O 0.93 -3.26 -2.17", "O -0.56 1.12 -3.34", "O 0.90 -0.87 -3.35", "Ti 2.14 -2.57 -3.60", "Ti -1.80 2.82 -3.60"]}}, "states_in_HSE06+D3(BJ)": {"flat": {"moment_of_the_cell_muB": 1.0, "work_function_eV": 4.07}, "heaped": {"moment_of_the_cell_muB": 2.0, "work_function_eV": 3.41}, "clean slab": {"band_edges_from_the_vacuum_on_a_2x2_mesh_through_Gamma_eV": [-8.27, -4.88]}, "D3's_part_of_heaped_less_flat_which_can_jump_with_coordination_eV": 0.28}, "lone_adatom": {"binding_against_the_free_atom_eV": {"r²SCAN+rVV10": 0.39, "PBEsol": 0.25, "rev-vdW-DF2": 0.29, "HSE06+D3(BJ)": 0.32}, "in_r²SCAN+rVV10": {"each_atom's_nearest_in_the_slab_ang": ["O 2.15"], "heights_over_the_clean_slab's_highest_atom_but_H_ang": [1.09], "largest_move_of_a_slab_atom_but_H_ang": 0.14, "bader_charge_e": 0.27, "atoms'_Hirshfeld_moments_muB": [0.0], "moment_of_the_cell_muB": 0.0, "highest_filled_and_lowest_empty_level_on_the_mesh_from_the_vacuum_eV": [-5.94, -5.07]}}, "free_atom's_unpaired_electrons": {"r²SCAN+rVV10": 0.0, "PBEsol": 0.0, "rev-vdW-DF2": 0.0, "HSE06+D3(BJ)": 0.0}, "bulk_metal_cohesive_energy_eV": {"r²SCAN+rVV10": 1.69, "PBEsol": 1.58, "rev-vdW-DF2": 1.1}, "clean_slab_in_r²SCAN+rVV10": {"band_edges_from_the_vacuum_on_a_2x2_mesh_through_Gamma_eV": [-7.53, -5.3]}, "other_runs": "Those of the lone adatom, the clean slab and the other references are in this pair's record of two atoms, and each smaller cluster's in its own.", "notes_on_the_results": {"doubts": ["The program questioned the state or energy of the flat cluster in HSE06+D3(BJ) (excitonic_instability) and the heaped cluster in HSE06+D3(BJ) (excitonic_instability, unconfirmed_state)."]}, "run_times": ["relaxations with a learned potential, and not DFT, 5 runs (130 atoms): 1 to 40 s each on one shared H100.", "search for a cluster's structures on the learned potential PET-MAD-S v1.6.0 (130 atoms): 1,571 s on 8 vCPUs (AMD EPYC).", "search for a cluster's structures on the learned potential PET-OMat-S v1.0.0 (130 atoms): 810 s on 8 vCPUs (Intel Xeon).", "r²SCAN+rVV10 points of a first look at a cluster, in the DFT code, 10 runs (130 atoms): 12 to 20 s each on one H100.", "r²SCAN+rVV10 points of a first look at a cluster (first steps chosen on PET-MAD-S v1.6.0, corrected to them), in the DFT code, 6 runs (130 atoms): 24 to 42 s each on one H100.", "r²SCAN+rVV10 points of a first look at a cluster (first steps chosen on PET-OMat-S v1.0.0, corrected to them), in the DFT code, 5 runs (130 atoms): 19 to 29 s each on one H100.", "r²SCAN+rVV10 points that relax a cluster (first steps chosen on PET-OMat-S v1.0.0, corrected to them), in the DFT code, 4 runs (130 atoms): 17 to 59 s each on one H100.", "r²SCAN+rVV10 points that relax a cluster (first steps chosen on PET-MAD-S v1.6.0, corrected to them), in the DFT code, 2 runs (130 atoms): 18 to 20 s each on one H100.", "r²SCAN+rVV10 points that relax a cluster, with the search for lower states (first steps chosen on PET-OMat-S v1.0.0, corrected to them), in the DFT code (130 atoms): 60 s on one H100.", "r²SCAN+rVV10 points that relax a cluster, with the search for lower states (first steps chosen on PET-MAD-S v1.6.0, corrected to them), in the DFT code (130 atoms): 57 s on one H100.", "PBEsol points that relax a cluster, with the search for lower states (first steps chosen on PET-OMat-S v1.0.0, corrected to them), in the DFT code (130 atoms): 41 s on one H100.", "rev-vdW-DF2 points that relax a cluster, with the search for lower states (first steps chosen on PET-OMat-S v1.0.0, corrected to them), in the DFT code (130 atoms): 46 s on one H100.", "HSE06+D3(BJ) single point of a cluster on its slab, with the search for lower states, in the DFT code, 2 runs (130 atoms): 512 to 715 s each on one H100.", "r²SCAN+rVV10 single points of a cluster lifted off its slab, with the search for lower states, in the DFT code, 2 runs (4 atoms): 10 to 15 s each on one H100.", "PBEsol points that relax a cluster, with the search for lower states (first steps chosen on PET-MAD-S v1.6.0, corrected to them), in the DFT code (130 atoms): 48 s on one H100.", "rev-vdW-DF2 points that relax a cluster, with the search for lower states (first steps chosen on PET-MAD-S v1.6.0, corrected to them), in the DFT code (130 atoms): 45 s on one H100."]}